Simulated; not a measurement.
{"series": "Adsorption of C2H4 on Si(111)", "what_changes": "how the surface is ended", "about": "These values are gathered from the members' own records, and the series may have further members that aren't given here. A pair of members is compared in the methods that have both. The methods disagree on it if two put it in opposite orders, each by more than any stated margin, and it's otherwise too close to tell if one is within that margin. Signs are counted likewise. A percentage is null where the mean size is within the margin. Agreement between methods doesn't show that they're right.", "quantities": [{"quantity": "adsorption energy, in eV", "methods_and_checks": ["Plane-wave PAW DFT, with one adsorbate in a periodic slab's cell. A learned potential proposed the poses, r²SCAN+rVV10 relaxed the best, and the other functionals took its lowest structure, which they relaxed again on metals and left as it was elsewhere, so another form may be lower in them. Each value is for the lowest structure found in which the adsorbate stays whole, counted from the clean slab and the free adsorbate, and is negative for binding. A member that reacted in every start, or in effect in its lowest structure, is missing. Reactions weren't searched for and no barrier was calculated, so a member with no remark on a lower product may be only metastable too. Members can also differ in their cell, as each one's coverage shows, and unlike surfaces in their slab's thickness and in how fully they're ended."], "members": [{"member": "Si(111), with one CH₃ on each top Si atom", "note": "0.9 per nm²; no bond to the surface; the search also met a lower product of a reaction, at -0.91 eV in r²SCAN+rVV10; its class is unchecked against measurements", "r²SCAN+rVV10": -0.16, "rev-vdW-DF2": -0.14, "RPBE-D3": -0.15, "HSE06-D3": -0.17, "ωB97M-V": -0.17}, {"member": "Si(111), with one Cl on each top Si atom", "note": "0.9 per nm²; no bond to the surface; its class is unchecked against measurements", "r²SCAN+rVV10": -0.16, "rev-vdW-DF2": -0.15, "RPBE-D3": -0.17, "HSE06-D3": -0.18, "ωB97M-V": -0.17}, {"member": "Si(111), with one H on each top Si atom", "note": "0.9 per nm²; no bond to the surface; the search also met a lower product of a reaction, at -1.61 eV in r²SCAN+rVV10; its class is unchecked against measurements", "r²SCAN+rVV10": -0.13, "rev-vdW-DF2": -0.14, "RPBE-D3": -0.15, "HSE06-D3": -0.19, "ωB97M-V": -0.17}], "agreement": {"margin": 0.05, "all methods": {"on_each_member's_sign": {"agree": 3, "disagree": 0}, "on_each_pair's_order": {"agree": 0, "disagree": 0, "too_close_to_tell": 3}}, "rev-vdW-DF2 against r²SCAN+rVV10": {"on_each_member's_sign": {"agree": 3, "disagree": 0}, "on_each_pair's_order": {"agree": 0, "disagree": 0, "too_close_to_tell": 3}, "mean_difference": 0.00667, "mean_absolute_difference_as_percent_of_the_mean_size": 8.9, "mean_absolute_difference_in_changes_between_members_as_percent_of_their_mean_size": null}, "RPBE-D3 against r²SCAN+rVV10": {"on_each_member's_sign": {"agree": 3, "disagree": 0}, "on_each_pair's_order": {"agree": 0, "disagree": 0, "too_close_to_tell": 3}, "mean_difference": -0.00667, "mean_absolute_difference_as_percent_of_the_mean_size": 8.9, "mean_absolute_difference_in_changes_between_members_as_percent_of_their_mean_size": null}, "HSE06-D3 against r²SCAN+rVV10": {"on_each_member's_sign": {"agree": 3, "disagree": 0}, "on_each_pair's_order": {"agree": 0, "disagree": 0, "too_close_to_tell": 3}, "mean_difference": -0.03, "mean_absolute_difference_as_percent_of_the_mean_size": 20.0, "mean_absolute_difference_in_changes_between_members_as_percent_of_their_mean_size": null}, "ωB97M-V against r²SCAN+rVV10": {"on_each_member's_sign": {"agree": 3, "disagree": 0}, "on_each_pair's_order": {"agree": 0, "disagree": 0, "too_close_to_tell": 3}, "mean_difference": -0.02, "mean_absolute_difference_as_percent_of_the_mean_size": 13.3, "mean_absolute_difference_in_changes_between_members_as_percent_of_their_mean_size": null}}}]}